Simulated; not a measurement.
{"material": "amorphous Si₈₅Ti₈Mg₇ oxynitride with 33% N", "family": "silicate, aluminate and oxynitride glasses", "design": {"Al": 0, "Mg": 7, "Sr": 0, "La": 0, "Y": 0, "Sc": 0, "Ta": 0, "Ti": 8, "nitrogen": 33}, "nominal_atomic_percent": {"Si": 32.0, "Ti": 3.01, "Mg": 2.63, "O": 41.78, "N": 20.58}, "method": "One small cell of this glass, which a learned potential quenched from the melt. r²SCAN in the DFT code relaxed the atoms without spin, in a cell whose volume the potential had set, and HSE06 was run on the result. A gap lies between a cell's highest filled and lowest empty levels at Γ, so tail and defect states count. The formation energy is from the elements' crystals and O₂ and N₂ molecules, with no correction. The quench is many orders of magnitude faster than any real melt's, and the glass has no hydrogen or pores, so a deposited film may be denser or lighter. This composition may crystallise, unmix or lose nitrogen when it is really melted.", "check_against_measurements": "None of these values has been checked against measurements.", "atoms_in_the_cell": {"Mg": 2, "N": 16, "O": 32, "Si": 25, "Ti": 2}, "shows_crystalline_order": false, "formation_energy_ev_per_atom": -2.214, "r2scan_gap_ev": 2.406, "hse06_gap_ev": 3.581, "relaxation": {"converged": true, "steps": 9, "energy_change_ev": -0.162, "largest_force_left_ev_per_angstrom": 0.058}, "structure_from_the_learned_potential": {"cubic_cell_side_angstrom": 9.971, "positions_angstrom": {"Mg": [[4.476, 7.486, 0.64], [7.16, 6.677, 1.273]], "N": [[0.126, 8.26, 4.515], [3.372, 1.827, 4.346], [7.024, 9.927, 4.068], [8.702, 9.698, 6.035], [6.923, 9.919, 1.159], [0.145, 3.721, 1.07], [8.631, 4.433, 3.573], [0.438, 5.227, 8.683], [1.428, 0.713, 5.251], [6.877, 8.034, 6.346], [5.452, 3.079, 8.226], [5.542, 0.133, 8.701], [8.265, 9.171, 8.72], [2.663, 6.672, 9.946], [1.94, 6.145, 6.99], [6.132, 2.661, 1.481]], "O": [[9.226, 7.088, 7.05], [6.836, 6.027, 4.903], [1.289, 1.45, 2.312], [3.448, 0.126, 7.06], [6.295, 5.564, 7.508], [7.675, 7.844, 2.782], [8.866, 5.777, 1.05], [5.182, 8.28, 2.333], [0.539, 8.538, 9.929], [0.293, 1.137, 9.736], [6.369, 5.256, 2.413], [6.024, 3.623, 4.446], [6.679, 1.369, 6.584], [3.375, 4.741, 5.048], [4.054, 4.13, 2.304], [0.904, 3.149, 4.195], [3.354, 1.683, 9.178], [4.482, 6.792, 6.149], [7.512, 1.729, 9.288], [1.845, 8.212, 2.144], [2.52, 7.146, 4.475], [7.903, 4.318, 9.069], [0.733, 5.977, 2.937], [8.581, 2.232, 5.117], [6.271, 7.659, 9.795], [8.693, 1.669, 1.783], [9.63, 4.605, 6.084], [3.117, 4.354, 8.797], [0.709, 9.482, 7.498], [5.581, 5.048, 0.11], [3.182, 9.152, 9.826], [3.024, 2.626, 6.832]], "Si": [[3.836, 0.197, 8.691], [6.988, 4.782, 3.862], [5.477, 4.119, 1.502], [6.33, 1.587, 8.157], [3.045, 6.207, 5.681], [9.44, 3.572, 4.826], [7.258, 1.614, 0.983], [6.514, 9.128, 2.61], [9.317, 4.669, 9.805], [0.186, 1.981, 1.194], [1.973, 8.097, 0.501], [2.144, 5.661, 8.719], [3.722, 2.985, 8.262], [0.244, 5.78, 7.074], [6.313, 4.492, 8.696], [0.405, 9.473, 5.804], [1.274, 7.439, 3.486], [2.92, 1.245, 5.966], [6.744, 9.201, 9.594], [9.918, 9.686, 8.967], [6.063, 6.588, 6.278], [8.237, 8.415, 7.211], [7.635, 0.914, 5.352], [9.665, 4.929, 2.285], [1.69, 1.738, 3.868]], "Ti": [[4.208, 3.514, 4.036], [8.061, 8.25, 4.584]]}}, "structure_relaxed_by_dft": {"cubic_cell_side_angstrom": 9.971, "positions_angstrom": {"Mg": [[4.533, 7.283, 0.611], [7.172, 6.761, 1.321]], "N": [[0.153, 8.263, 4.527], [3.355, 1.853, 4.345], [7.016, 9.893, 4.081], [8.685, 9.64, 6.019], [6.858, 9.94, 1.155], [0.123, 3.715, 1.077], [8.599, 4.44, 3.584], [0.414, 5.226, 8.692], [1.401, 0.739, 5.246], [6.838, 8.041, 6.407], [5.444, 3.071, 8.27], [5.542, 0.153, 8.703], [8.283, 9.173, 8.743], [2.641, 6.651, 9.953], [1.924, 6.116, 6.989], [6.265, 2.751, 1.501]], "O": [[9.209, 7.075, 7.04], [6.862, 6.109, 4.898], [1.331, 1.448, 2.281], [3.437, 0.126, 7.049], [6.258, 5.54, 7.502], [7.755, 7.894, 2.801], [8.851, 5.771, 1.072], [5.294, 8.118, 2.279], [0.569, 8.555, 9.919], [0.333, 1.163, 9.701], [6.35, 5.329, 2.429], [5.98, 3.704, 4.473], [6.691, 1.387, 6.599], [3.311, 4.753, 5.003], [4.071, 4.126, 2.299], [0.866, 3.148, 4.139], [3.339, 1.669, 9.174], [4.459, 6.768, 6.151], [7.54, 1.729, 9.283], [1.871, 8.206, 2.134], [2.532, 7.163, 4.464], [7.874, 4.349, 9.092], [0.722, 5.985, 2.937], [8.572, 2.205, 5.103], [6.299, 7.654, 9.756], [8.739, 1.598, 1.767], [9.639, 4.575, 6.079], [3.096, 4.336, 8.799], [0.706, 9.486, 7.482], [5.525, 5.101, 0.123], [3.214, 9.124, 9.8], [3.055, 2.64, 6.819]], "Si": [[3.837, 0.189, 8.685], [6.964, 4.837, 3.866], [5.51, 4.154, 1.518], [6.342, 1.593, 8.174], [3.02, 6.208, 5.672], [9.419, 3.555, 4.818], [7.294, 1.616, 0.99], [6.529, 9.105, 2.599], [9.291, 4.676, 9.823], [0.212, 1.968, 1.181], [2.005, 8.108, 0.489], [2.126, 5.645, 8.726], [3.712, 2.971, 8.271], [0.224, 5.765, 7.072], [6.283, 4.502, 8.724], [0.403, 9.469, 5.793], [1.282, 7.447, 3.475], [2.908, 1.255, 5.965], [6.729, 9.205, 9.589], [9.936, 9.699, 8.958], [6.046, 6.596, 6.295], [8.213, 8.406, 7.235], [7.624, 0.887, 5.369], [9.654, 4.924, 2.301], [1.692, 1.741, 3.846]], "Ti": [[4.19, 3.546, 4.033], [8.048, 8.213, 4.614]]}}, "run_times": ["a learned potential's quench at 7 K/ps in LAMMPS, 4 melts to a run, 4 runs (398 to 399 atoms): 6,511 to 6,558 s each on 4 vCPUs (Intel Xeon).", "a learned potential's quench of 6 small cells in LAMMPS (77 atoms): 282 s on 4 vCPUs (Intel Xeon).", "r²SCAN relaxation, 6 runs (77 to 80 atoms): 29 to 76 s each on 16 vCPUs (AMD EPYC, Intel Xeon).", "r²SCAN single point, 6 runs (77 to 80 atoms): 6 to 13 s each on 16 vCPUs (AMD EPYC, Intel Xeon).", "HSE06 single point, 6 runs (77 to 80 atoms): 12 to 34 s each on 16 vCPUs (AMD EPYC, Intel Xeon)."]}